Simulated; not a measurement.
{"what": "One Ar atom of 50 eV hits a monolayer of MoS₂, along the normal, as an ion from a plasma would", "aimed_at": "a point 0.1 Å from the middle of the widest gap between the top atoms", "series": "Other records change one of the energy, the projectile, the angle, the aim and the surface.", "method": "Born–Oppenheimer dynamics on r²SCAN forces from plane-wave PAW DFT in VASP, at a cutoff of 400 eV, with the PAW files S_GW, Mo_sv_GW and Ar_GW, the Γ point, Gaussian smearing of 0.08 eV and no dipole correction. Our script moved the atoms by velocity Verlet, with a varying time step. The slab was relaxed in r²SCAN, to forces of 0.01 eV/Å, and starts at rest, with no thermal or zero-point motion. The Ar arrives as a neutral atom with 50 eV far from the surface, and stands for an ion that has been neutralised on its way in. Atoms over 7.1 Å to the side of the first contact have a weak friction, which takes up what would have spread sideways, unless the projectile has touched them or they're off their sites. Spin-polarised states are tried as atoms come loose. They're also tried every 70 steps while a bond is broken. From 456 fs on, up to 32 more trials come every four steps while a recoil of B, C, N, O, S, Se, Mo or W that has been torn from its bonds has no moment, or has come back with a high spin (when a lower one is tried), and up to 20 of them every ten steps while a bond is broken and there's no spin. A torn recoil counts as loose. If a trial's state is lower, and the atom or group that gains the moment is loose, that gets the difference back as motion, having been pulled back by too high a state. Otherwise the difference is lost. Whatever comes clear of the slab is taken out of the cell, and its energy is corrected for the rest of its way by calculating it and the slab apart. The run ends 60 fs after the last atom had 1 eV or was on its way out, or at a limit of time or steps. It goes on for up to 510 fs after the hardest collision while a halogen, or a projectile heavier than He, is driven in and most of the energy is potential, since it may then rebound. This one reached its limit at 703 fs, and was continued while something was on its way out, for up to half as long again. If a bond has changed, or the slab has gained or lost an atom, it's then relaxed with its back held, which is a sudden quench. Any fall to another spin state that VASP made by itself, between trials, counts in the total's error.", "surface": "The sheet has the bulk crystal's lattice, and hangs free. For this impact it was repeated sideways, to 2.25 times the area. The cell is Mo₃₆S₇₂, over 314 Å², and 3.1 Å thick.", "known_errors": "This is one trajectory, and no yield or mean. The first collision changes smoothly with the aim and the energy, but what leaves and what damage stays can change wholly with a shift of a few tenths of an Å, as a real surface's vibrations would bring. The surface is undamaged, where one under a plasma is soon disordered. The electrons stay in their ground state, so an ion's neutralisation energy and any heating of the electrons are left out. Along the part of its path that lies no more than 1 Å outside the slab, Lindhard and Scharff's formula puts the projectile's loss to them at 3.3 eV (7% of its energy), which is only a rough guide for so slow an atom. The usual cells' sizes and frictions were tested with the learned potential NEP89 and a ZBL repulsion, on 780 impacts of Ar at 25 to 75 eV on 13 surfaces, against cells of about 800 to 1,500 atoms, which for the amorphous ones were wider but no deeper. The projectile's fate was the same in 97%, and the energy that it kept differed by a mean 0.4% of the impact's. Where either cell lost an atom off its top, both lost as many in about 70%. The counts of broken bonds differed by 28% of their mean. The sheet has no substrate, which would stiffen it, and could catch or send back what passes through. This sort of impact hasn't been checked against measurements.", "doubts": ["Some of these results are doubtful; see the notes after them."], "depths": "Depths count down from the host's top, which is the highest atom of its own elements in the slab at rest, outside any loose molecule, and are negative above that. Bonds are judged by distance.", "first_atoms_near_the_line_of_flight_in_r²SCAN": [{"atom": "S", "depth_Å": 0.0, "off_the_line_by_Å": 1.73, "bonded_to": "3 Mo", "its_shortest_bond_Å": 2.4, "Bader_charge_e": -0.65}, {"atom": "S", "depth_Å": 0.0, "off_the_line_by_Å": 1.87, "bonded_to": "3 Mo", "its_shortest_bond_Å": 2.4, "Bader_charge_e": -0.65}, {"atom": "S", "depth_Å": 0.0, "off_the_line_by_Å": 1.9, "bonded_to": "3 Mo", "its_shortest_bond_Å": 2.4, "Bader_charge_e": -0.65}, {"atom": "Mo", "depth_Å": 1.56, "off_the_line_by_Å": 1.77, "bonded_to": "6 S", "its_shortest_bond_Å": 2.4, "Bader_charge_e": 1.29}], "the_hardest_collision": {"about": "The step with the greatest force on the projectile, before anything had left. Its potential energy counts from the slab at rest and the projectile far away, and is a single point in each method on r²SCAN's structures.", "fs": 18.1, "depth_Å": -0.68, "nearest_atom": "S", "distance_Å": 1.93, "r²SCAN_force_eV_per_Å": 15.2, "the_projectile's_kinetic_energy_eV": 36.59, "potential_energy_eV": {"r²SCAN": 12.55, "r²SCAN+rVV10": 12.36, "PBEsol": 11.4, "RPBE": 12.86}, "the_methods'_spread": "1.46 eV, which is 3% of the impact's energy"}, "afterwards": {"about": "The slab was relaxed in r²SCAN to forces of 0.05 eV/Å, which can leave a few tenths of an eV of strain. The lasting energy is that of this slab, and of each atom or group that was taken out, relaxed and at rest, over the untouched slab's and the free projectile's. The other methods' are single points on r²SCAN's structures. One k-point couples the damage to its periodic images, so each method's value includes +0.01 eV, by which a shifted 2×2 mesh changes r²SCAN's on the same structures. Places are given less the layer's own drift and ripples.", "lasting_energy_eV (negative is downhill)": {"r²SCAN": 6.72, "r²SCAN+rVV10": 7.16, "PBEsol": 7.4, "RPBE": 5.46}, "methods_on_its_sign": "they agree", "starting_places_with_no_like_atom_within_1_Å": "2 S"}, "starting_structure": {"about": "36 atoms at and beneath the first contact, relaxed in r²SCAN. All places are in Cartesian Å, with x and y from the aim, and z from the host's top. The line of flight crosses x = y = 0 at z = -1.56.", "cell": [[-19.039, 0.0, 0.0], [-9.52, -16.488, 0.0], [0.0, 0.0, 17.1]], "r²SCAN_gap_on_these_k-points_eV": 1.78, "atoms": ["S 1.49 0.88 0.00", "S -0.09 -1.87 0.00", "S -1.68 0.88 0.00", "S 3.08 -1.87 0.00", "S -0.09 3.63 0.00", "S -3.27 -1.87 0.00", "S 4.67 0.88 0.00", "S 3.08 3.63 0.00", "S 1.49 -4.61 0.00", "S -3.27 3.63 0.00", "S -1.68 -4.61 0.00", "S -4.85 0.88 0.00", "Mo 1.49 -0.95 -1.56", "Mo -0.09 1.80 -1.56", "Mo -1.68 -0.95 -1.56", "Mo 3.08 1.80 -1.56", "Mo -0.09 -3.70 -1.56", "Mo -3.27 1.80 -1.56", "Mo 4.67 -0.95 -1.56", "Mo 1.49 4.55 -1.56", "Mo 3.08 -3.70 -1.56", "Mo -1.68 4.55 -1.56", "Mo -3.27 -3.70 -1.56", "Mo -4.85 -0.95 -1.56", "S 1.49 0.88 -3.11", "S -0.09 -1.87 -3.11", "S -1.68 0.88 -3.11", "S 3.08 -1.87 -3.11", "S -0.09 3.63 -3.11", "S -3.27 -1.87 -3.11", "S 4.67 0.88 -3.11", "S 3.08 3.63 -3.11", "S 1.49 -4.61 -3.11", "S -3.27 3.63 -3.11", "S -1.68 -4.61 -3.11", "S -4.85 0.88 -3.11"]}, "notes_on_the_results": {"doubts": ["The run reached its limit of time at 703 fs, and was stopped at 765, so more might yet have happened."]}, "run_times": ["r²SCAN relaxation in VASP (108 atoms): 1,553 s on 32 vCPUs (AMD EPYC).", "single points of a free atom or molecule in VASP, in several spin states (r²SCAN), 2 runs (1 to 2 atoms): 32 to 69 s each on 16 vCPUs (AMD EPYC, Intel Xeon).", "a leg of a r²SCAN trajectory in VASP, 16 runs (109 atoms): 1,920 to 10,254 s each on 32 vCPUs (AMD EPYC, Intel Xeon).", "single points in VASP (r²SCAN, r²SCAN+rVV10, PBEsol, RPBE), 3 runs (106 to 109 atoms): 699 to 1,070 s each on 32 vCPUs (AMD EPYC, Intel Xeon).", "single points of a free atom or molecule in VASP, in several spin states (r²SCAN, r²SCAN+rVV10, PBEsol, RPBE), 2 runs (1 to 2 atoms): 54 to 109 s each on 16 vCPUs (AMD EPYC).", "r²SCAN relaxation in VASP, after an impact (106 atoms): 3,454 s on 32 vCPUs (Intel Xeon).", "r²SCAN relaxation in VASP, after an impact (2 atoms): 75 s on 4 vCPUs (Intel Xeon).", "single point in VASP (r²SCAN), 2 runs (106 to 108 atoms): 1,258 to 1,267 s each on 32 vCPUs (AMD EPYC, Intel Xeon).", "r²SCAN single point in VASP, with Bader's charges by critic2 (108 atoms): 309 s on 32 vCPUs (AMD EPYC)."]}